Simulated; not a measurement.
{"formula": "V3Mn8In", "space_group": "P3m1", "property": "orbital make-up of the electronic states", "method": {"name": "r²SCAN, with Löwdin's projections of the states", "program": "our DFT code", "known_error": "In our tests on 61 crystals, our DFT code and VASP agreed within 0.05 eV on a centre and 1 point on a share nine times in ten, but another choice of orbitals often changes a share by 10 to 60% of itself, and typically moves a centre by 0.1 eV, or by 0.3 for an early metal's d and 0.7 for a metal's p."}, "notes": ["Our DFT code projects the states on free atoms' orbitals, made orthogonal by Löwdin's method, and our own script averages over energy, so counts and shares are approximate.", "A shell's centre is the mean energy of the middle 80% of its filled states, over all its element's atoms, and its marks are the means around their 10% and 90% points. Its count includes its share of the bonds, so a formally empty shell has one too.", "Energies are from the Fermi level, and states are counted down to −12 eV, or −17 for V 3d, In 5s and In 5p. A shell may have gaps between its marks, so its centre is a mean and needn't be a level. Weight in a distant band can pull a mark far out, and the centre too.", "Densities of states are of both spins, and are converged to about 5%, except beside narrow peaks and in dips. Those at the Fermi level are averaged over about 0.1 eV, so beside a steep edge they take in its tail.", "The rest of the states lies in shells that aren't named, such as most elements' outer s, or in no orbital, as between the atoms. Most metals' empty p shells aren't projected on, so their neighbours' counts and shares take in part of that weight.", "These states are calculated without spin–orbit coupling, which would split In 5p.", "The remaining notes are on the crystal's structure and ground state.", "r²SCAN can give a metal moments that are too large, or that the real one lacks, and can choose the wrong order.", "r²SCAN's large moments on Mn made several metals' volumes over 5% too large in our tests."], "caution": "The crystal's structure or ground state is in some doubt; see the notes after the results.", "values": {"filled_shells": {"V 3d": {"electrons_per_atom": 3.9, "centre_eV": -1.48, "lower_mark_eV": -3.6, "upper_mark_eV": -0.3}, "Mn 3d": {"electrons_per_atom": 5.7, "centre_eV": -2.98, "lower_mark_eV": -4.3, "upper_mark_eV": -1.0}, "In 5s": {"electrons_per_atom": 1.3, "centre_eV": -6.64, "lower_mark_eV": -8.4, "upper_mark_eV": -2.2}, "In 5p": {"electrons_per_atom": 2.9, "centre_eV": -3.37, "lower_mark_eV": -5.8, "upper_mark_eV": -0.9}}, "states_at_the_fermi_level_per_eV_per_atom": 0.76, "mean_states_per_eV_per_atom_in_ranges_from_the_fermi_level": {"−1.5 to 0 eV": 0.98, "−0.3 to 0 eV": 0.72, "0 to 0.3 eV": 0.66, "0 to 1.5 eV": 1.13}, "shares_at_the_fermi_level_percent": {"Mn 3d": 47, "V 3d": 33, "In 5p": 3, "the rest": 17}, "states_at_the_fermi_level_per_eV_per_atom_of_its_element": {"V 3d": 1.0, "Mn 3d": 0.53, "In 5s": 0.029, "In 5p": 0.24}}, "structure": {"cell": {"a": 5.026, "c": 7.946}, "sites": [["V", "1a", 0, 0, 0], ["V", "1a", 0, 0, 0.362], ["V", "1b", "1/3", "2/3", 0.4943], ["Mn", "1c", "2/3", "1/3", 0.4299], ["Mn", "1c", "2/3", "1/3", 0.9325], ["Mn", "3d", 0.4953, 0.5047, 0.1894], ["Mn", "3d", 0.8391, 0.1609, 0.6729], ["In", "1b", "1/3", "2/3", 0.865]], "relaxed_in": "r²SCAN", "starting_structure": "a guess, made by putting other elements into a known structure and scaling its cell"}, "ground_state": {"method": "r²SCAN", "program": "our DFT code", "energy_above_hull_meV_per_atom": 189, "magnetic_order": "antiferromagnetic"}, "notes_on_the_results": {"notes": ["Within 1.5 eV of the Fermi level the density of states, per eV and atom and averaged over about 0.1 eV, is highest (1.54) at +0.85 eV. Within 1.5 eV of the Fermi level it is lowest (0.47) at +0.30 eV.", "The remaining notes are on the crystal's structure and ground state.", "In its magnetic order, a distortion strains the crystal by up to 0.7% and shifts atoms by up to 0.08 Å, which is averaged out in the structure that is given."]}, "run_times": {"this_property": ["Our DFT code, r²SCAN single point with density of states (24 atoms, 140 k-points, 936-point k-mesh for the density of states, spin-polarised): 22 min on 16 vCPUs (Intel Xeon)."]}}